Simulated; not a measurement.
{"material": "P4₂/mnm ZnF₂(110) on F-43m ZnTe(110)", "family": "junctions of semiconductors and insulators", "design": {"substrate": "ZnTe", "film": "ZnF2", "fit": 1}, "method": "One abrupt interface between two stoichiometric slabs in vacuum, at 0 K, with the film strained to the substrate. Indices are on the axes of each space group's standard setting. Each crystal was relaxed beforehand in r²SCAN+rVV10 in VASP. The learned potential PET-MAD ranked its faces and endings, and with D3 chose the arrangement, and but for magnetic metals and some other magnets set the film's thinning and inner displacements and each slab's far face, which DFT holds as they are. r²SCAN+rVV10 in our DFT code (PAW, 480 eV, dipole correction) relaxed up to 6 Å on each side of the interface, and the same atoms of each slab alone, for up to three pairs of endings. The values are those of the pair with the highest work of separation less the cost of its two cuts, which is the potential's less what the bare slabs gain in DFT. Band edges are those of the unstrained bulk crystals in HSE06, plus any spin–orbit shift from r²SCAN in VASP, lined up by the atoms' potentials in each slab's middle, and followed to the interface along any field there.", "check_against_measurements": {"summary": "The valence offsets were compared with published measurements on 103 pairs, whatever face was measured, and the conduction offsets on 40, many of them derived from measured gaps. They were 0.91 and 0.93 eV off (root mean square). Half of the valence offsets were within 0.38 eV, but 19 missed by over 1 eV, and the worst by 3.9 eV. Sorted afterwards, those with a face that is said to be made neutral by a partly filled plane, or with a warning of a field, did no better than predicting no change, and those with a gap of over 6 eV were about 1.2 eV off. The work and the dipole are unchecked. About a fifth of the library was added after this comparison: most of its magnets, ordered alloys and semimetals, every crystal of over 24 atoms, and those with Pr, Nd or a noble gas.", "properties": {"valence offset": {"bar": "missed, with a mean error in a change of 0.92 eV, against a bar of 0.35 and 1.76 for predicting no change", "least_change_taken_as_resolved": "0.95 eV"}, "conduction offset": {"bar": "missed, with a mean error in a change of 0.70 eV, against a bar of 0.35 and 1.42 for predicting no change", "least_change_taken_as_resolved": "0.95 eV"}}}, "known_limit": "Our DFT code often warns that a k-mesh, which is shifted off Γ, lacks the crystal's symmetry. For 107 bulk crystals with that warning, the HSE06 gaps were within 0.1 eV of VASP's. Its effect on the slabs is untested.", "warnings": ["Nothing tests how far the two crystals would react in time, or whether this interface could be grown. Other faces, endings or oxygen contents can give very different values."], "substrate": {"formula": "ZnTe", "space_group": "F-43m", "lattice_lengths_A": [6.085, 6.085, 6.085], "face": "(110)", "cells_in_the_ending": 1, "outer_planes_before_relaxing": "ZnTe, ZnTe at 2.2 Å", "on_the_relaxed_bare_face": "each element's outermost atom lies at a depth of 0.0 Å for Te and 0.7 Å for Zn", "hse06_gap_eV": 2.03, "r2scan_rvv10_gap_without_spin_orbit_coupling_eV": 1.83, "spin_orbit_coupling_included": true, "bare_ionisation_energy_eV": 5.37, "bare_electron_affinity_eV": 3.34}, "film": {"formula": "ZnF2", "space_group": "P4_2/mnm", "lattice_lengths_A": [4.683, 4.683, 3.132], "face": "(110)", "cells_in_the_ending": 1, "outer_planes_before_relaxing": "F, Zn₂F₂ at 1.3 Å, F at 2.6 Å", "on_the_relaxed_bare_face": "each element's outermost atom lies at a depth of 0.0 Å for F and 1.2 Å for Zn", "note": "The lattice lengths are the unstrained crystal's, and the bare levels the strained film's.", "hse06_gap_eV": 6.15, "r2scan_rvv10_gap_without_spin_orbit_coupling_eV": 4.2, "spin_orbit_coupling_included": true, "bare_ionisation_energy_eV": 10.62, "bare_electron_affinity_eV": 4.46}, "fit": "4 cells of ZnF₂(110) on 3 of ZnTe(110), with [001] along [001], in 78.6 Å² and 198 atoms; the film is strained by −2.5% and −2.9% in the plane and +2.0% along its normal", "values": {"valence_offset_eV": -4.72, "conduction_offset_eV": -0.6, "work_of_separation_J_per_m2": 0.29, "shortest_distance_across_A": 2.14, "interface_dipole_eV": 0.53, "alignment": "staggered (type II), with the lower conduction edge in ZnF₂ and the higher valence edge in ZnTe"}, "standard_errors": {}, "definitions": {"valence_offset_eV": "The film's valence edge less the substrate's.", "conduction_offset_eV": "The film's conduction edge less the substrate's.", "work_of_separation_J_per_m2": "The energy to part the interface into two relaxed slabs, with the film still strained.", "shortest_distance_across_A": "The shortest distance between an atom of the substrate and one of the film.", "interface_dipole_eV": "How far joining raises the film's levels against the substrate's, from where a common vacuum level puts them."}, "search": ["the learned potential PET-MAD, with D3's dispersion, relaxed 32 placings, and has a work of separation of 0.37 J/m² for this one", "ZnTe ends, before relaxing and in one cell of its face, in ZnTe, ZnTe at 2.2 Å", "ZnF₂ ends, before relaxing and in one cell of its face, in F, Zn₂F₂ at 1.3 Å, F at 2.6 Å"], "other_endings": [], "bonding": "shortest distance across 2.14 Å (F–Zn, the film's atom first); contacts within 1.17 times their covalent radii and 0.7 Å of both atoms' shortest: Zn–Te 1.3 per nm² at 2.74 Å", "structure": {"cell_A": [[0.0, 6.085, 0.0], [-12.909, 0.0, 0.0], [0.0, 0.0, 53.76]], "symbols": "Zn Te Zn Te Zn Te Zn Te Zn Te Zn Te Zn Te Zn Te Zn Te Zn Te Zn Te Zn Te Zn Te Zn Te Zn Te Zn Te Zn Te Zn Te Zn Te Zn Te Zn Te Zn Te Zn Te Zn Te Zn Te Zn Te Zn Te F Zn Zn F F F F Zn Zn F F F F Zn Zn F F F F Zn Zn F F F F Zn Zn F F F F Zn Zn F F F F Zn Zn F F F F Zn Zn F F F F Zn Zn F F F F Zn Zn F F F F Zn Zn F F F F Zn Zn F F F F Zn Zn F F F F Zn Zn F F F F Zn Zn F F F F Zn Zn F F F F Zn Zn F F F F Zn Zn F F F F Zn Zn F F F F Zn Zn F F F F Zn Zn F F F F Zn Zn F F F F Zn Zn F F F F Zn Zn F F F", "substrate_atoms": 54, "positions_from_the_learned_potential_A": [[-8.61, 5.62, 8.14], [-6.46, 4.4, 7.41], [-6.46, 3.06, 9.68], [-8.61, 1.53, 9.78], [-8.61, 6.07, 11.93], [-6.45, 4.55, 11.88], [-6.45, 3.04, 14.05], [-8.61, 1.52, 14.05], [-8.61, 0.0, 16.2], [-6.45, 4.56, 16.2], [-6.45, 3.04, 18.35], [-8.61, 1.52, 18.35], [-8.68, 0.04, 20.58], [-6.52, 4.59, 20.43], [-6.55, 3.04, 22.57], [-8.64, 1.48, 22.8], [-8.44, 5.82, 24.86], [-6.26, 4.43, 24.7], [-4.31, 5.62, 8.14], [-2.15, 4.4, 7.41], [-2.15, 3.06, 9.68], [-4.31, 1.53, 9.78], [-4.3, 6.07, 11.93], [-2.15, 4.55, 11.88], [-2.15, 3.04, 14.05], [-4.3, 1.52, 14.05], [-4.3, 0.0, 16.2], [-2.15, 4.56, 16.2], [-2.15, 3.04, 18.35], [-4.3, 1.52, 18.35], [-4.3, 6.0, 20.43], [-2.09, 4.59, 20.43], [-2.06, 3.03, 22.56], [-4.31, 1.67, 22.35], [-4.31, 5.75, 23.84], [-2.35, 4.43, 24.69], [-0.01, 5.62, 8.14], [-10.76, 4.4, 7.41], [-10.76, 3.06, 9.68], [-0.0, 1.53, 9.78], [-12.91, 6.07, 11.93], [-10.76, 4.55, 11.88], [-10.76, 3.04, 14.05], [0.0, 1.52, 14.05], [0.0, 0.0, 16.2], [-10.76, 4.56, 16.2], [-10.76, 3.04, 18.35], [0.0, 1.52, 18.35], [-12.84, 0.04, 20.58], [-10.76, 4.51, 20.59], [-10.76, 3.08, 22.91], [-12.88, 1.48, 22.8], [-0.18, 5.82, 24.85], [-10.76, 4.53, 25.19], [-10.73, 3.58, 46.35], [-7.56, 3.58, 44.88], [-10.81, 5.1, 45.17], [-8.8, 5.1, 44.96], [-6.38, 5.1, 45.27], [-10.9, 3.58, 43.7], [-7.47, 3.58, 42.92], [-10.78, 3.58, 41.68], [-7.54, 5.1, 41.57], [-5.59, 5.1, 41.56], [-9.49, 5.1, 41.69], [-7.55, 3.58, 40.28], [-10.78, 3.58, 39.59], [-7.55, 3.58, 38.25], [-10.78, 5.1, 38.25], [-8.83, 5.09, 38.24], [-6.28, 5.1, 38.25], [-10.78, 3.58, 36.9], [-7.55, 3.58, 36.22], [-10.78, 3.58, 34.87], [-7.55, 5.1, 34.87], [-5.6, 5.09, 34.87], [-9.5, 5.1, 34.87], [-7.55, 3.58, 33.52], [-10.78, 3.58, 32.84], [-7.53, 3.57, 31.5], [-10.77, 5.07, 31.52], [-8.8, 5.1, 31.39], [-6.26, 5.11, 31.45], [-10.78, 3.56, 30.13], [-7.35, 3.53, 29.46], [-10.77, 3.62, 27.99], [-7.55, 5.08, 28.15], [-5.55, 5.13, 27.9], [-9.52, 5.15, 28.32], [-7.88, 3.59, 26.92], [-4.28, 3.58, 46.35], [-1.1, 3.58, 44.88], [-4.36, 5.1, 45.17], [-2.35, 5.1, 44.96], [-12.83, 5.1, 45.27], [-4.44, 3.58, 43.7], [-1.01, 3.58, 42.92], [-4.32, 3.58, 41.68], [-1.08, 5.1, 41.57], [-12.04, 5.1, 41.56], [-3.03, 5.1, 41.69], [-1.1, 3.58, 40.28], [-4.32, 3.58, 39.59], [-1.1, 3.58, 38.25], [-4.32, 5.1, 38.25], [-2.37, 5.09, 38.24], [-12.73, 5.1, 38.25], [-4.32, 3.58, 36.9], [-1.09, 3.58, 36.22], [-4.32, 3.58, 34.87], [-1.1, 5.1, 34.87], [-12.05, 5.09, 34.87], [-3.05, 5.1, 34.87], [-1.1, 3.58, 33.52], [-4.32, 3.58, 32.84], [-1.11, 3.57, 31.5], [-4.32, 5.09, 31.54], [-2.39, 5.11, 31.45], [-12.75, 5.1, 31.39], [-4.33, 3.56, 30.09], [-1.28, 3.53, 29.46], [-4.32, 3.58, 28.12], [-1.08, 5.08, 28.15], [-12.02, 5.15, 28.31], [-3.08, 5.13, 27.89], [-0.74, 3.59, 26.92], [-10.73, 0.54, 46.35], [-7.56, 0.54, 44.88], [-10.81, 2.06, 45.17], [-8.8, 2.06, 44.96], [-6.38, 2.06, 45.27], [-10.9, 0.54, 43.7], [-7.47, 0.53, 42.92], [-10.78, 0.54, 41.68], [-7.54, 2.06, 41.57], [-5.59, 2.06, 41.56], [-9.49, 2.06, 41.69], [-7.55, 0.54, 40.28], [-10.78, 0.54, 39.59], [-7.55, 0.54, 38.25], [-10.78, 2.06, 38.25], [-8.83, 2.05, 38.24], [-6.28, 2.06, 38.25], [-10.78, 0.54, 36.9], [-7.55, 0.54, 36.22], [-10.78, 0.54, 34.87], [-7.55, 2.06, 34.87], [-5.6, 2.05, 34.87], [-9.5, 2.06, 34.87], [-7.55, 0.54, 33.52], [-10.78, 0.54, 32.84], [-7.55, 0.54, 31.51], [-10.78, 2.09, 31.55], [-8.81, 2.05, 31.41], [-6.25, 2.04, 31.49], [-10.78, 0.55, 30.29], [-7.4, 0.57, 29.38], [-10.77, 0.56, 28.37], [-7.56, 2.05, 28.03], [-5.55, 2.05, 27.76], [-9.55, 2.04, 28.11], [-7.84, 0.49, 26.68], [-4.28, 0.54, 46.35], [-1.1, 0.54, 44.88], [-4.36, 2.06, 45.17], [-2.35, 2.06, 44.96], [-12.83, 2.06, 45.27], [-4.44, 0.54, 43.7], [-1.01, 0.53, 42.92], [-4.32, 0.54, 41.68], [-1.08, 2.06, 41.57], [-12.04, 2.06, 41.56], [-3.03, 2.06, 41.69], [-1.1, 0.54, 40.28], [-4.32, 0.54, 39.59], [-1.1, 0.54, 38.25], [-4.32, 2.06, 38.25], [-2.37, 2.05, 38.24], [-12.73, 2.06, 38.25], [-4.32, 0.54, 36.9], [-1.09, 0.54, 36.22], [-4.32, 0.54, 34.87], [-1.1, 2.06, 34.87], [-12.05, 2.05, 34.87], [-3.05, 2.06, 34.87], [-1.1, 0.54, 33.52], [-4.32, 0.54, 32.84], [-1.09, 0.54, 31.51], [-4.32, 2.06, 31.55], [-2.39, 2.04, 31.49], [-12.75, 2.06, 31.42], [-4.32, 0.55, 30.14], [-1.24, 0.56, 29.38], [-4.31, 0.56, 28.21], [-1.07, 2.04, 28.03], [-11.99, 2.03, 28.1], [-3.08, 2.05, 27.76], [-0.79, 0.49, 26.68]], "relaxed_positions_A": [[-8.61, 5.62, 8.14], [-6.46, 4.4, 7.41], [-6.46, 3.06, 9.68], [-8.61, 1.53, 9.78], [-8.61, 6.07, 11.93], [-6.45, 4.55, 11.88], [-6.45, 3.04, 14.05], [-8.61, 1.52, 14.05], [-8.61, 0.0, 16.2], [-6.45, 4.56, 16.2], [-6.45, 3.04, 18.35], [-8.61, 1.52, 18.35], [-8.67, 0.05, 20.56], [-6.52, 4.6, 20.45], [-6.53, 3.06, 22.57], [-8.63, 1.5, 22.8], [-8.4, 5.83, 24.79], [-6.26, 4.41, 24.74], [-4.31, 5.62, 8.14], [-2.15, 4.4, 7.41], [-2.15, 3.06, 9.68], [-4.31, 1.53, 9.78], [-4.3, 6.07, 11.93], [-2.15, 4.55, 11.88], [-2.15, 3.04, 14.05], [-4.3, 1.52, 14.05], [-4.3, 0.0, 16.2], [-2.15, 4.56, 16.2], [-2.15, 3.04, 18.35], [-4.3, 1.52, 18.35], [-4.31, 6.01, 20.42], [-2.09, 4.6, 20.45], [-2.09, 3.06, 22.57], [-4.31, 1.66, 22.38], [-4.31, 5.77, 23.92], [-2.36, 4.41, 24.74], [-0.01, 5.62, 8.14], [-10.76, 4.4, 7.41], [-10.76, 3.06, 9.68], [-0.0, 1.53, 9.78], [-12.91, 6.07, 11.93], [-10.76, 4.55, 11.88], [-10.76, 3.04, 14.05], [0.0, 1.52, 14.05], [0.0, 0.0, 16.2], [-10.76, 4.56, 16.2], [-10.76, 3.04, 18.35], [0.0, 1.52, 18.35], [-12.85, 0.05, 20.56], [-10.76, 4.51, 20.62], [-10.76, 3.07, 22.89], [-12.89, 1.5, 22.8], [-0.22, 5.83, 24.79], [-10.76, 4.59, 25.16], [-10.73, 3.58, 46.33], [-7.55, 3.57, 44.87], [-10.81, 5.1, 45.16], [-8.8, 5.09, 44.95], [-6.37, 5.09, 45.26], [-10.89, 3.57, 43.69], [-7.46, 3.57, 42.91], [-10.77, 3.57, 41.67], [-7.53, 5.1, 41.56], [-5.58, 5.09, 41.55], [-9.48, 5.09, 41.68], [-7.55, 3.57, 40.27], [-10.77, 3.57, 39.58], [-7.55, 3.57, 38.24], [-10.77, 5.1, 38.24], [-8.82, 5.09, 38.23], [-6.27, 5.1, 38.24], [-10.77, 3.57, 36.89], [-7.54, 3.57, 36.2], [-10.77, 3.57, 34.86], [-7.55, 5.1, 34.86], [-5.6, 5.09, 34.85], [-9.5, 5.1, 34.86], [-7.55, 3.57, 33.51], [-10.77, 3.57, 32.83], [-7.54, 3.57, 31.46], [-10.77, 5.05, 31.47], [-8.8, 5.09, 31.44], [-6.25, 5.1, 31.48], [-10.78, 3.55, 30.15], [-7.34, 3.53, 29.45], [-10.77, 3.6, 27.72], [-7.57, 5.07, 28.09], [-5.55, 5.12, 27.95], [-9.52, 5.11, 28.34], [-7.93, 3.56, 26.92], [-4.27, 3.58, 46.33], [-1.1, 3.57, 44.87], [-4.35, 5.1, 45.16], [-2.34, 5.09, 44.95], [-12.83, 5.09, 45.26], [-4.44, 3.57, 43.69], [-1.01, 3.57, 42.91], [-4.32, 3.57, 41.67], [-1.08, 5.1, 41.56], [-12.04, 5.09, 41.55], [-3.03, 5.09, 41.68], [-1.09, 3.57, 40.27], [-4.32, 3.57, 39.58], [-1.09, 3.57, 38.24], [-4.32, 5.1, 38.24], [-2.37, 5.09, 38.23], [-12.73, 5.1, 38.24], [-4.32, 3.57, 36.89], [-1.09, 3.57, 36.2], [-4.32, 3.57, 34.86], [-1.09, 5.1, 34.86], [-12.05, 5.09, 34.85], [-3.04, 5.1, 34.86], [-1.09, 3.57, 33.51], [-4.32, 3.57, 32.83], [-1.1, 3.57, 31.46], [-4.32, 5.09, 31.5], [-2.39, 5.1, 31.48], [-12.75, 5.09, 31.45], [-4.32, 3.56, 30.08], [-1.28, 3.53, 29.45], [-4.31, 3.58, 28.09], [-1.06, 5.07, 28.09], [-12.01, 5.11, 28.33], [-3.07, 5.12, 27.94], [-0.7, 3.56, 26.92], [-10.73, 0.53, 46.33], [-7.55, 0.53, 44.87], [-10.81, 2.05, 45.16], [-8.8, 2.05, 44.95], [-6.37, 2.05, 45.26], [-10.89, 0.53, 43.69], [-7.46, 0.53, 42.91], [-10.77, 0.53, 41.67], [-7.53, 2.05, 41.56], [-5.58, 2.05, 41.55], [-9.48, 2.05, 41.68], [-7.55, 0.53, 40.27], [-10.77, 0.53, 39.58], [-7.55, 0.53, 38.24], [-10.77, 2.05, 38.24], [-8.82, 2.05, 38.23], [-6.27, 2.06, 38.24], [-10.77, 0.53, 36.89], [-7.54, 0.53, 36.2], [-10.77, 0.53, 34.86], [-7.55, 2.05, 34.86], [-5.6, 2.05, 34.85], [-9.5, 2.06, 34.86], [-7.55, 0.53, 33.51], [-10.77, 0.53, 32.83], [-7.54, 0.53, 31.46], [-10.77, 2.09, 31.51], [-8.8, 2.05, 31.46], [-6.25, 2.04, 31.51], [-10.78, 0.55, 30.27], [-7.4, 0.54, 29.4], [-10.77, 0.52, 28.34], [-7.58, 2.03, 28.03], [-5.56, 2.04, 27.8], [-9.56, 2.03, 28.13], [-7.84, 0.49, 26.72], [-4.27, 0.53, 46.33], [-1.1, 0.53, 44.87], [-4.35, 2.05, 45.16], [-2.34, 2.05, 44.95], [-12.83, 2.05, 45.26], [-4.44, 0.53, 43.69], [-1.01, 0.53, 42.91], [-4.32, 0.53, 41.67], [-1.08, 2.05, 41.56], [-12.04, 2.05, 41.55], [-3.03, 2.05, 41.68], [-1.09, 0.53, 40.27], [-4.32, 0.53, 39.58], [-1.09, 0.53, 38.24], [-4.32, 2.05, 38.24], [-2.37, 2.05, 38.23], [-12.73, 2.06, 38.24], [-4.32, 0.53, 36.89], [-1.09, 0.53, 36.2], [-4.32, 0.53, 34.86], [-1.09, 2.05, 34.86], [-12.05, 2.05, 34.85], [-3.04, 2.06, 34.86], [-1.09, 0.53, 33.51], [-4.32, 0.53, 32.83], [-1.09, 0.53, 31.46], [-4.32, 2.06, 31.51], [-2.39, 2.04, 31.51], [-12.75, 2.05, 31.46], [-4.32, 0.55, 30.14], [-1.22, 0.54, 29.39], [-4.31, 0.55, 28.2], [-1.04, 2.03, 28.03], [-11.97, 2.03, 28.12], [-3.07, 2.04, 27.8], [-0.8, 0.49, 26.71]], "largest_force_eV_per_A": 0.043}, "run_times": ["structure search with the learned potential PET-MAD and D3 (198 atoms): 446 s on 16 vCPUs (Intel Xeon).", "r²SCAN+rVV10 potentials and edges of a bulk crystal in our DFT code, 2 runs (2 to 6 atoms): 4 to 5 s each on 16 vCPUs (AMD EPYC).", "HSE06 band edges of a bulk crystal in our DFT code, 2 runs (2 to 6 atoms): 7 to 26 s each on 16 vCPUs (AMD EPYC, Intel Xeon).", "r²SCAN+rVV10 relaxation of a slab in our DFT code, 3 runs (54 to 198 atoms): 94 to 1,494 s each on 16 vCPUs (AMD EPYC, Intel Xeon).", "r²SCAN+rVV10 single point of a slab in our DFT code, 3 runs (54 to 198 atoms): 72 to 286 s each on 16 vCPUs (AMD EPYC, Intel Xeon)."]}